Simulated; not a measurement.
{"series": "Covers on the 1.17 nm (001) film of MoSi2 (C11b) with both faces ending in Si that, as cut, lies 1.29 Å above the next layer, of Mo", "what_changes": "the element on its upper face, at 9.7 atoms per nm²", "about": "These values are gathered from the members' own records, and the series may have further members that aren't given here. A pair of members is compared in the methods that have both. The methods disagree on it if two put it in opposite orders, each by more than any stated margin, and it's otherwise too close to tell if one is within that margin. Signs are counted likewise. A percentage is null where the mean size is within the margin. Agreement between methods doesn't show that they're right.", "quantities": [{"quantity": "the change in the ballistic conductance along [010], in % of the bare film's", "methods_and_checks": ["Plane-wave DFT in VASP, for perfect, free-standing cuts through the crystal, relaxed in r²SCAN, and scaled to each other method's lattice. The cover has one atom in each repeat of the bare film, or 9.7 per nm². It's perfectly ordered, so it changes the bands but scatters nothing. Its atoms lie 3.2 Å apart, in rows that are 3.2 Å apart and run at 0° to [010] and 45° to [110]. Sizes are nominal. The ballistic conductance counts the open channels at 300 K, and isn't a resistivity. It hasn't been checked against measurements."], "members": [{"member": "Cl", "note": "Cl atoms this close in their rows probably repel one another, so they bind more weakly than in a sparser cover, and their overlap may be much of the change in conductance.", "r²SCAN": 54.0, "PBEsol": 49.0, "RPBE": 49.0}, {"member": "F", "r²SCAN": 55.0, "PBEsol": 48.0, "RPBE": 50.0}, {"member": "H", "r²SCAN": 54.0, "PBEsol": 52.0, "RPBE": 52.0}, {"member": "N", "r²SCAN": 44.0, "PBEsol": 40.0, "RPBE": 39.0}, {"member": "O", "note": "An atom moved by 0.8 Å from the bare film, so this has partly rebuilt itself, and may no longer have the named faces or the crystal's packing.", "r²SCAN": 11.0, "PBEsol": -1.0, "RPBE": 2.0}], "agreement": {"margin": 3.0, "all methods": {"on_each_member's_sign": {"agree": 4, "disagree": 0, "too_close_to_tell": 1}, "on_each_pair's_order": {"agree": 7, "disagree": 0, "too_close_to_tell": 3}}, "PBEsol against r²SCAN": {"on_each_member's_sign": {"agree": 4, "disagree": 0, "too_close_to_tell": 1}, "on_each_pair's_order": {"agree": 7, "disagree": 0, "too_close_to_tell": 3}, "mean_difference": -6.0, "mean_absolute_difference_as_percent_of_the_mean_size": 13.8, "mean_absolute_difference_in_changes_between_members_as_percent_of_their_mean_size": 23.5}, "RPBE against r²SCAN": {"on_each_member's_sign": {"agree": 4, "disagree": 0, "too_close_to_tell": 1}, "on_each_pair's_order": {"agree": 7, "disagree": 0, "too_close_to_tell": 3}, "mean_difference": -5.2, "mean_absolute_difference_as_percent_of_the_mean_size": 11.9, "mean_absolute_difference_in_changes_between_members_as_percent_of_their_mean_size": 14.3}}}, {"quantity": "the change in the ballistic conductance along [110], in % of the bare film's", "methods_and_checks": ["Plane-wave DFT in VASP, for perfect, free-standing cuts through the crystal, relaxed in r²SCAN, and scaled to each other method's lattice. The cover has one atom in each repeat of the bare film, or 9.7 per nm². It's perfectly ordered, so it changes the bands but scatters nothing. Its atoms lie 3.2 Å apart, in rows that are 3.2 Å apart and run at 0° to [010] and 45° to [110]. Sizes are nominal. The ballistic conductance counts the open channels at 300 K, and isn't a resistivity. It hasn't been checked against measurements."], "members": [{"member": "Cl", "note": "Cl atoms this close in their rows probably repel one another, so they bind more weakly than in a sparser cover, and their overlap may be much of the change in conductance.", "r²SCAN": 54.0, "PBEsol": 52.0, "RPBE": 49.0}, {"member": "F", "r²SCAN": 50.0, "PBEsol": 44.0, "RPBE": 42.0}, {"member": "H", "r²SCAN": 57.0, "PBEsol": 53.0, "RPBE": 51.0}, {"member": "N", "r²SCAN": 79.0, "PBEsol": 67.0, "RPBE": 70.0}, {"member": "O", "note": "An atom moved by 0.8 Å from the bare film, so this has partly rebuilt itself, and may no longer have the named faces or the crystal's packing.", "r²SCAN": -2.0, "PBEsol": -12.0, "RPBE": -10.0}], "agreement": {"margin": 3.0, "all methods": {"on_each_member's_sign": {"agree": 4, "disagree": 0, "too_close_to_tell": 1}, "on_each_pair's_order": {"agree": 9, "disagree": 0, "too_close_to_tell": 1}}, "PBEsol against r²SCAN": {"on_each_member's_sign": {"agree": 4, "disagree": 0, "too_close_to_tell": 1}, "on_each_pair's_order": {"agree": 9, "disagree": 0, "too_close_to_tell": 1}, "mean_difference": -6.8, "mean_absolute_difference_as_percent_of_the_mean_size": 14.0, "mean_absolute_difference_in_changes_between_members_as_percent_of_their_mean_size": 15.4}, "RPBE against r²SCAN": {"on_each_member's_sign": {"agree": 4, "disagree": 0, "too_close_to_tell": 1}, "on_each_pair's_order": {"agree": 9, "disagree": 0, "too_close_to_tell": 1}, "mean_difference": -7.2, "mean_absolute_difference_as_percent_of_the_mean_size": 14.9, "mean_absolute_difference_in_changes_between_members_as_percent_of_their_mean_size": 5.9}}}]}